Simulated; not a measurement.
{"property": "structure and energy of a dislocation's core", "host": "GaAs", "host_structure": "zinc-blende", "dislocation": "perfect screw dislocation", "burgers_vector": "1/2⟨110⟩, 4.01 Å long", "line": "⟨110⟩", "form": "glide set, reconstructed with a double period", "series": "The perfect screw dislocation by host and by form, and the dislocations of GaAs.", "cell": "A periodic cell of 288 atoms, 8.0 Å long along the line, has two straight dislocations of opposite sign. Each lies 20 Å from the nearest other, and the cell was strained to cancel its mean stress, except along the line. They were begun undissociated, and the cell is too small for widely split partials.", "method": "Plane-wave PAW DFT, at 0 K, with no vibrations or spin–orbit coupling. Every run has a cutoff of 330 eV (the middle of its fade, and below the program's default for many elements), with the DFT code's larger frozen core for As, and Gaussian smearing of 0.01 eV. r²SCAN relaxed the structures, at its own lattice. The values in HSE06 and a dielectric-dependent r²SCAN hybrid (8.6% exact exchange, which is 1/ε∞ in r²SCAN) are single points on those. Each supercell's energy follows the DFT code's search for lower electronic states, magnetic ones included. Forces are under 0.005 eV/Å on a 1×1×2 k-mesh that is shifted by a quarter step. The final energies and bands are on Γ-centred meshes, of 1×1×6 in r²SCAN, and 1×1×4 in HSE06 and the dielectric-dependent r²SCAN hybrid.", "search": "Classical potentials, fitted to other crystals of this sort or to this one, relaxed 7580 starts from elasticity, some after heating. DFT relaxed 2 of their low or well-known forms. It also relaxed 3 from further searches in this crystal or its relatives, by DFT or with a potential's help. The learned potential PET-MAD then relaxed 320 random leaps from the lowest, and DFT relaxed 2 of its other forms. Only neutral, stoichiometric cells of this period were tried.", "definition": "Energies are for each Å of one dislocation, as the mean of the two. The excess is over the same atoms in the perfect crystal, and depends on this cell. The core's energy is that less the array's anisotropic elastic energy, such that a lone dipole of width d along x has 2 E_core + 2 K ln(d/b). So it depends on the choice of b as the core's radius. The excess volume is the cell's over the crystal's for the same atoms, at the crystal's length along the line. Forms are compared by the core's energy, with r²SCAN's elastic energies in every method.", "known_errors": "This kind of calculation missed its check against measurements. Only 4 of 11 HSE06 level depths were within a factor of 1.5 (median error 61%), and those of partials in CdTe, ZnSe and GaN, which charge each other in these cells, were 680–850% too deep. r²SCAN matched 9 of 11 imaged forms, no better than guessing, missing AlN's edge and GaN's mixed core. Two spacings in CdTe were 1% and 11% too wide. Energies and bond lengths are unchecked. For the lowest forms of 12 partials and Lomer dislocations, a cell with 1.8 times the atoms changed the core's energy by 0.005 eV/Å (2%) on average, and the array's HSE06 gap by 0.05 eV (5%). Split and metallic cores can change several times as much. In 19 random cases, twice as many leaps from another seed found a lower form twice, by up to 0.015 eV/Å (4%), and once missed the first search's, by 0.07 eV/Å (12%). In 58 tests of r²SCAN, PBEsol and RPBE on small cells, these settings gave forces within 0.5% of those at 600 eV with the default cores.", "doubts": ["Some of these results are doubtful; see the notes after them."], "excess_energy_eV_per_ang": {"r²SCAN": 0.8, "HSE06": 0.797, "dielectric-dependent r²SCAN hybrid": 0.831}, "in_r²SCAN": {"core_energy_eV_per_ang": 0.412, "elastic_energy_eV_per_ang": 0.387, "prefactor_K_eV_per_ang": 0.358, "excess_volume_ang3_per_ang": 2.9, "crystal": {"lattice_ang": {"a": 5.669}, "stiffness_GPa": {"C11": 117, "C12": 50, "C44": 60}}}, "forms": {"energy_over_r²SCAN's_lowest_form_eV_per_ang": {"a bonding from a further search, split or spread over 8 Å": {"r²SCAN": 0.0, "HSE06": 0.0, "dielectric-dependent r²SCAN hybrid": 0.0}}}, "Kohn_Sham_levels": {"about": "In eV above the perfect crystal's valence edge, as the potential at the atoms farthest from the cores places it, and at the mesh's k-points. They include the shifts from the array's strain. Where has_gap is false, bands overlap or are partly filled. bands has up to four filled and four empty ones that reach into the gap (in a magnetic cell each is one spin's), each as its lowest and highest level, its filling, and at its end nearest mid-gap its shares within 2.3 bonds of each core (where an even spread gives 0.11).", "r²SCAN": {"crystal's_gap": 0.96, "highest_filled_level": 0.14, "lowest_empty_level": 0.79, "has_gap": true}, "HSE06": {"crystal's_gap": 1.36, "highest_filled_level": 0.16, "lowest_empty_level": 1.16, "has_gap": true, "bands": [[-0.27, 0.05, 1.0, 0.11, 0.12], [-0.25, 0.16, 1.0, 0.1, 0.1], [1.16, 1.55, 0.0, 0.16, 0.16], [1.27, 1.56, 0.0, 0.7, 0.13], [1.3, 2.04, 0.0, 0.13, 0.75]]}, "dielectric-dependent r²SCAN hybrid": {"crystal's_gap": 1.37, "highest_filled_level": 0.15, "lowest_empty_level": 1.17, "has_gap": true}}, "structure_in_r²SCAN": {"about": "z is along the line, and y normal to {111}. The atoms nearest to a core are given as element, x, y and z in Å from its middle, and Löwdin charge in e (less the cell's mean). Atoms count as bonded within 1.2 times the crystal's bond, and like ones that share no unlike neighbour within 1.22 times their covalent radii's sum and 1.4 bonds (1.5 if both lack a neighbour).", "cell_ang": [[21.25, -19.66, 2.0], [20.66, 19.66, -2.01], [0.0, 0.0, 8.02]], "one of the two cores": {"period_ang": 8.02, "in_8.02_ang_of_line": {"rings_of_3_4_5_or_7_atoms": {"5": 4, "7": 8}, "atoms_without_their_four_usual_neighbours": {"As bonded to 1 As and 3 Ga": 2, "Ga bonded to 3 As and 1 Ga": 2}}, "shortest_and_longest_bonds_ang": {"Ga–As": [2.39, 2.62], "As–As": [2.59, 2.59], "Ga–Ga": [2.61, 2.61]}, "least_and_greatest_bond_angle_deg": [91, 127], "least_and_greatest_Voronoi_volume_percent_over_the_crystal's": [-3.6, 5.7], "atoms": ["As 0.60 -0.44 6.91 0.02", "As 0.62 -0.42 4.32 0.02", "Ga -1.05 0.70 0.30 -0.02", "Ga -1.02 0.75 2.91 -0.02", "Ga 2.76 0.47 7.86 0.09", "Ga 0.52 -2.77 3.36 0.08", "Ga 2.85 0.52 4.06 0.07", "Ga 0.52 -2.87 7.17 0.07", "As -3.14 -0.19 3.88 -0.10", "As -0.92 3.02 7.34 -0.10", "As -3.26 -0.24 7.97 -0.08", "As -0.92 3.16 3.25 -0.08", "As 3.84 -0.33 1.91 -0.07", "As 1.65 -3.52 1.30 -0.07", "As 2.63 2.88 0.61 -0.09", "As -1.78 -3.48 2.61 -0.09", "As 2.63 2.93 4.65 -0.09", "As -1.82 -3.51 6.59 -0.09", "Ga -3.05 -2.62 4.45 0.09", "Ga 1.39 3.79 6.79 0.09", "Ga -3.03 -2.66 0.47 0.09", "Ga 1.43 3.78 2.74 0.09", "As 4.09 -0.36 5.94 -0.08", "As 1.76 -3.74 5.28 -0.08", "Ga -4.30 0.63 5.86 0.09", "Ga -2.09 3.84 5.36 0.09", "Ga -4.44 0.59 1.90 0.07", "Ga -2.10 3.98 1.30 0.07"]}}, "notes_on_the_results": {"doubts": ["The lowest form here is split into two 30° partials, side by side. "]}, "run_times": ["r²SCAN relaxations of a clean dipole's atoms and cell, in the DFT code, 5 runs (288 atoms): 889 to 3,738 s each on 16 vCPUs (AMD EPYC, Intel Xeon).", "r²SCAN single point of a clean dipole, with a search for lower electronic states, in the DFT code (288 atoms): 26 s on one H200.", "HSE06 single point of a clean dipole, with a search for lower electronic states, in the DFT code (288 atoms): 40 s on one H200.", "dielectric-dependent r²SCAN hybrid single point of a clean dipole, with a search for lower electronic states, in the DFT code (288 atoms): 52 s on one H200.", "a search for other forms of the cores, with the learned potential PET-MAD, 2 runs (288 atoms): 488 to 600 s each on 16 vCPUs (AMD EPYC).", "r²SCAN single point of the perfect supercell, with a search for lower electronic states, in the DFT code (288 atoms): 23 s on one H200.", "HSE06 single point of the perfect supercell, with a search for lower electronic states, in the DFT code (288 atoms): 30 s on one H200.", "dielectric-dependent r²SCAN hybrid single point of the perfect supercell, with a search for lower electronic states, in the DFT code (288 atoms): 36 s on one H200."]}